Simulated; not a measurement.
{"property": "ideal shear strength", "host": "Mo2C", "host_structure": "ζ-Fe2N-type", "load": "shear on (0 1 0) along [0 0 1]", "series": ["Ideal strengths of ζ-Fe2N-type Mo2C", "The ideal strength of ζ-Fe2N-type crystals in shear on (0 1 0) along [0 0 1]"], "definition": "The crystal's (0 1 0) planes, whose normal is z, are sheared evenly towards [0 0 1], which is x, with its atoms and the other five stresses relaxed. The ideal strength is the first peak of the true stress against the engineering strain, along a path that keeps the cell's periodicity and the symmetry that the load leaves. It is an upper bound for a crystal with no defects, and real ones usually fail far below it.", "method": "r²SCAN, PBEsol and RPBE each relaxed the crystal and followed its own path, in VASP 6.6.1 (a patched build), in a cell of 12 atoms with 648 k-points and Methfessel–Paxton smearing of 0.2 eV. All values are from plane waves to 600 eV and the PAW datasets Mo_sv_GW and C_GW_new. Stresses were corrected for the basis's Pulay stress. An optimiser of ours relaxed whatever the load's symmetry leaves free, until what was left should change the stress by about 1% or 0.02 GPa, though a point, even the peak, can be some 6% high where the crystal is about to give way. The highest point was then nudged, within that symmetry, and relaxed again more tightly. A fall of under 2% or 0.12 GPa isn't counted as a peak. The peak is the highest calculated point, so its strain can be off by half a step, and its stress can be about 2% low. The runs had no spin, and at the highest stress a start from parallel moments found no lower state. r²SCAN's path was tested near its highest stress, and further back if it was unstable there. The test took the phonons by finite displacements (Phonopy), at Γ alone, and long waves in every direction from the elastic constants under that stress. It misses instabilities at other wavevectors, and any that has healed by that strain. Wavevectors are in the conventional cell's reciprocal vectors. There is no spin–orbit coupling, zero-point motion or temperature.", "known_errors": "On the cases calculated so far, the main method missed its check against published measurements, most of them taken from abstracts or at second hand: a crystal's lowest limit in shear differed from the stress at an indenter's first pop-in by 38% (1.9 GPa) at the median of 22 crystals, and was the higher in 12, and the order was right in 83% of the pairs whose measurements differ by over 30%. In a sample of cases, a finer k-mesh with less smearing moved most peaks by under 1%, but several metals' by up to 7%. Where a curve pauses, the mesh can also decide whether that pause counts as the first peak, and so change the value severalfold. Single points in a second code, our DFT code, on the same structures gave most peak stresses within 2%, and all over 1 GPa within 6%. A metal's first slope is less certain than its peak. ", "peak_stress_GPa": {"r2SCAN": 19.8, "PBEsol": 20.5, "RPBE": 19.1}, "agreement": "The methods span 1.4 GPa, or 7% of their mean size.", "strain_at_the_peak_percent": {"r2SCAN": 21.0, "PBEsol": 21.0, "RPBE": 21.0}, "how_the_path_ends": {"r2SCAN, PBEsol and RPBE": "The stress passes through a smooth peak."}, "earlier_instability": "In r²SCAN the path becomes unstable at about 20.1% strain and 19.6 GPa, which is 99% of its highest stress, by a long elastic wave that runs along about (-1, 0, 0.2) in x, y and z and moves the atoms along (0.2, 0, 1). Beyond that the crystal would leave this path. It may fail there, or turn into a less symmetric form that carries more, which wasn't followed.", "peak_stress_over_modulus_under_this_load_r2SCAN": 0.132, "unstrained_crystal": {"space_group": "Pbcn (60)", "conventional_cell_to_which_the_indices_refer": {"r2SCAN": {"a_ang": 4.722, "b_ang": 6.053, "c_ang": 5.211}, "PBEsol": {"a_ang": 4.707, "b_ang": 6.009, "c_ang": 5.179}, "RPBE": {"a_ang": 4.763, "b_ang": 6.086, "c_ang": 5.245}}, "modulus_under_this_load_from_the_elastic_constants_r2SCAN_GPa": 150, "the_same_from_a_parabola_through_the_path's_first_three_points_r2SCAN_GPa": 151, "structure_r2SCAN": {"cell_ang": [[0.0, 4.722, 0.0], [0.0, 0.0, 6.053], [5.211, 0.0, 0.0]], "atoms_ang": ["Mo 0.414 1.158 0.738", "Mo 3.020 1.204 2.289", "Mo 2.192 3.565 0.738", "Mo 4.797 3.519 2.289", "Mo 4.797 3.565 5.315", "Mo 2.192 3.519 3.764", "Mo 3.020 1.158 5.315", "Mo 0.414 1.204 3.764", "C 1.303 0.000 2.286", "C 3.908 2.361 0.741", "C 3.908 0.000 3.767", "C 1.303 2.361 5.312"]}}, "path_r2SCAN": {"columns": ["strain_percent", "stress_GPa", "energy_meV_per_atom", "volume_change_percent", "strain_along_z_percent", "the_Mo–C_bond_that_stretches_most_ang"], "rows": ["0.0 | 0.0 | 0.0 | 0.0 | 0.0 | 2.127", "1.4 | 2.1 | 1.1 | 0.0 | 0.0 | 2.135", "3.5 | 5.2 | 7.1 | 0.1 | 0.0 | 2.148", "7.0 | 9.98 | 27.7 | 0.2 | 0.1 | 2.171", "10.5 | 13.9 | 60.2 | 0.5 | 0.1 | 2.198", "14.0 | 16.7 | 101.3 | 0.9 | 0.1 | 2.226", "17.5 | 18.7 | 148.7 | 1.2 | 0.1 | 2.252", "21.0 | 19.8 | 200.9 | 1.5 | -0.1 | 2.273", "21.9 | 19.8 | 214.5 | 1.6 | -0.3 | 2.276"]}, "tests_of_stability_r2SCAN": {"columns": ["strain_percent", "lowest_phonon", "stiffness_of_the_softest_long_wave_GPa"], "rows": ["14.0 | 3.27 THz at Γ | 49.8", "17.5 | 2.90 THz at Γ | 32.6", "21.0 | 2.54 THz at Γ | -10.7"]}, "path_PBEsol_strain_percent_and_stress_GPa": "0.0 0.0; 1.4 2.18; 3.5 5.42; 7.0 10.5; 10.5 14.7; 14.0 17.6; 17.5 19.6; 20.1 20.5; 21.0 20.5; 21.9 20.2", "path_RPBE_strain_percent_and_stress_GPa": "0.0 0.0; 1.4 1.99; 3.5 4.94; 7.0 9.48; 10.5 13.2; 14.0 15.9; 17.5 17.8; 21.0 19.1; 22.8 19.0", "at_the_highest_stress_r2SCAN": {"space_group": "P2_1/c (14)", "stresses_xx_yy_zz_yz_xz_xy_GPa_tension_positive": [0.01, 0.03, 0.04, 0.0, 19.8, 0.0], "bonds_in_the_cell_with_their_lengths_unstrained_and_here_ang": ["4 Mo–C: 2.13 to 2.27", "4 Mo–C: 2.10 to 2.20", "4 Mo–C: 2.10 to 2.17", "4 Mo–C: 2.10 to 2.16", "4 Mo–C: 2.10 to 2.04", "4 Mo–C: 2.13 to 2.06"], "structure": {"cell_ang": [[0.0, 4.711, 0.0], [1.271, 0.0, 6.047], [5.309, 0.0, 0.0]], "atoms_ang": ["Mo 0.472 1.117 0.647", "Mo 3.686 1.193 2.455", "Mo 2.259 3.549 0.569", "Mo 5.472 3.473 2.376", "Mo 6.108 3.594 5.400", "Mo 2.894 3.518 3.592", "Mo 4.321 1.163 5.478", "Mo 1.108 1.239 3.671", "C 1.843 0.094 2.145", "C 4.102 2.450 0.879", "C 4.737 -0.094 3.902", "C 2.478 2.262 5.168"]}}, "run_times": ["r²SCAN relaxation of the crystal, in VASP (12 atoms): 1,795 s on 32 vCPUs (AMD EPYC).", "r²SCAN relaxations along the path, in VASP, 5 runs (12 atoms): 814 to 2,653 s each on 32 vCPUs (AMD EPYC, Intel Xeon).", "r²SCAN single point at the peak, and a trial of moments, in VASP (12 atoms): 993 s on 32 vCPUs (AMD EPYC).", "r²SCAN phonons and stiffness of the unstrained crystal, in VASP (24 atoms): 9,174 s on 32 vCPUs (AMD EPYC).", "r²SCAN phonons and stiffness of the strained crystal, in VASP, 3 runs (12 atoms): 6,974 to 15,049 s each on 32 vCPUs (AMD EPYC, Intel Xeon).", "PBEsol relaxation of the crystal, in VASP (12 atoms): 360 s on 32 vCPUs (AMD EPYC).", "PBEsol relaxations along the path, in VASP, 4 runs (12 atoms): 838 to 1,959 s each on 32 vCPUs (AMD EPYC).", "RPBE relaxation of the crystal, in VASP (12 atoms): 312 s on 32 vCPUs (AMD EPYC).", "RPBE relaxations along the path, in VASP, 3 runs (12 atoms): 745 to 2,032 s each on 32 vCPUs (AMD EPYC, Intel Xeon)."]}